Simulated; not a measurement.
{"series": "Core-level shifts of the host's atoms around a guest on a site of Zr next to a vacancy of O in Hf₀.₅Zr₀.₅O₂ in hafnia's polar orthorhombic form, with Hf and Zr in alternate (001) planes", "what_changes": "the guest and the charge, and with them at times the shape or the kind of site", "about": "These values are gathered from the members' own records, and the series may have further members that aren't given here. A pair of members is compared in the methods that have both. The methods disagree on it if two put it in opposite orders, each by more than any stated margin, and it's otherwise too close to tell if one is within that margin. Signs are counted likewise. A percentage is null where the mean size is within the margin. Agreement between methods doesn't show that they're right.", "quantities": [{"quantity": "the O 1s shift of any O that is bonded to H, or else of the defect's own O, or else of the one whose bonds it changes most, or if our count of bonds finds none, of the one within 5.5 Å that has the largest initial-state shift, against its own site in the perfect crystal (or, if it's on none, the mean of the sites), in eV", "methods_and_checks": ["Each is a ΔSCF shift in VASP, with a whole core hole, on r²SCAN's structure in a cell of 144 sites, and is positive for a higher binding energy. A small v is a vacancy. This method missed its lab check: r²SCAN's shifts of hosts' atoms were a mean 56% off those measured for the same bonds at surfaces, at interfaces and in films, mostly too large at charged defects and too small at neutral ones, and its shifts of guests were 89% off. That of Si–H in silicon had the wrong sign, and no metal's line was checked."], "members": [{"member": "Al_Zr–v_O(+1)", "note": "The O is on or near a site of its own, 1.9 Å from the nearest part of the defect, and has 1 Al at 1.90 Å, 1 Zr at 2.10 Å and 1 Hf at 2.19 Å. The empty site of O is of kind 4 of 4, which has 2 Zr at 2.04 to 2.16 Å and 1 Hf at 2.13 Å in the perfect crystal. Another O's initial-state shift in r²SCAN is the other way, -0.43 eV against this one's +0.33.", "r²SCAN": 0.42, "HSE06": 0.41, "PBEsol": 0.38}, {"member": "Al_Zr–v_O(-1)", "note": "The O is on or near a site of its own, 1.9 Å from the nearest part of the defect, and has 1 Al at 1.94 Å, 2 Hf at 2.05 to 2.24 Å and 1 Zr at 2.59 Å. The empty site of O is of kind 1 of 4, which has 2 Hf at 2.12 to 2.24 Å and 2 Zr at 2.15 to 2.26 Å in the perfect crystal.", "r²SCAN": -0.52, "HSE06": -0.58, "PBEsol": -0.51}, {"member": "La_Zr–v_O(+1)", "note": "The O is on or near a site of its own, 2.4 Å from the nearest part of the defect, and has 2 Hf at 2.10 to 2.22 Å, 1 Zr at 2.17 Å and 1 La at 2.45 Å. The empty site of O is of kind 4 of 4, which has 2 Zr at 2.04 to 2.16 Å and 1 Hf at 2.13 Å in the perfect crystal. Another O's initial-state shift in r²SCAN is the other way, +0.63 eV against this one's -0.24.", "r²SCAN": -0.27, "HSE06": -0.28, "PBEsol": -0.25}, {"member": "La_Zr–v_O(-1)", "note": "The O is on or near a site of its own, 2.5 Å from the nearest part of the defect, and has 2 Hf at 2.09 to 2.21 Å, 1 Zr at 2.17 Å and 1 La at 2.48 Å. The empty site of O is of kind 4 of 4, which has 2 Zr at 2.04 to 2.16 Å and 1 Hf at 2.13 Å in the perfect crystal.", "r²SCAN": -0.51, "HSE06": -0.54, "PBEsol": -0.48}, {"member": "La_Zr–v_O(-3)", "note": "The O is on or near a site of its own, 2.5 Å from the nearest part of the defect, and has 2 Hf at 2.09 to 2.21 Å, 1 Zr at 2.16 Å and 1 La at 2.53 Å. The empty site of O is of kind 4 of 4, which has 2 Zr at 2.04 to 2.16 Å and 1 Hf at 2.13 Å in the perfect crystal.", "r²SCAN": -0.75, "HSE06": -0.78, "PBEsol": -0.72}, {"member": "Y_Zr–v_O(+1)", "note": "The O is on or near a site of its own, 2.3 Å from the nearest part of the defect, and has 2 Hf at 2.11 to 2.22 Å, 1 Zr at 2.19 Å and 1 Y at 2.27 Å. The empty site of O is of kind 4 of 4, which has 2 Zr at 2.04 to 2.16 Å and 1 Hf at 2.13 Å in the perfect crystal. Another O's initial-state shift in r²SCAN is the other way, +0.56 eV against this one's -0.18.", "r²SCAN": -0.14, "HSE06": -0.15, "PBEsol": -0.12}], "agreement": {"margin": 0.1, "all methods": {"on_each_member's_sign": {"agree": 6, "disagree": 0}, "on_each_pair's_order": {"agree": 14, "disagree": 0, "too_close_to_tell": 1}}, "HSE06 against r²SCAN": {"on_each_member's_sign": {"agree": 6, "disagree": 0}, "on_each_pair's_order": {"agree": 14, "disagree": 0, "too_close_to_tell": 1}, "mean_difference": -0.025, "mean_absolute_difference_as_percent_of_the_mean_size": 5.7, "mean_absolute_difference_in_changes_between_members_as_percent_of_their_mean_size": 4.6}, "PBEsol against r²SCAN": {"on_each_member's_sign": {"agree": 6, "disagree": 0}, "on_each_pair's_order": {"agree": 14, "disagree": 0, "too_close_to_tell": 1}, "mean_difference": 0.0117, "mean_absolute_difference_as_percent_of_the_mean_size": 5.7, "mean_absolute_difference_in_changes_between_members_as_percent_of_their_mean_size": 5.7}}}, {"quantity": "the Hf 4f shift of the defect's own Hf, or else of the one whose bonds it changes most, or if our count of bonds finds none, of the one within 5.5 Å that has the largest initial-state shift, against its own site in the perfect crystal (or, if it's on none, the mean of the sites), in eV", "methods_and_checks": ["Each is a ΔSCF shift in VASP, with a whole core hole, on r²SCAN's structure in a cell of 144 sites, and is positive for a higher binding energy. A small v is a vacancy. This method missed its lab check: r²SCAN's shifts of hosts' atoms were a mean 56% off those measured for the same bonds at surfaces, at interfaces and in films, mostly too large at charged defects and too small at neutral ones, and its shifts of guests were 89% off. That of Si–H in silicon had the wrong sign, and no metal's line was checked. In our tests on a few gas molecules, this PAW file for Hf, with its frozen core, made Hf 4f shifts from the HfO₂ molecule's line about 0.3 eV (19%) larger than all-electron ΔSCF's in PySCF."], "members": [{"member": "Al_Zr–v_O(+1)", "note": "The Hf is on or near a site of its own, 2.3 Å from the nearest part of the defect, and has 6 O at 2.01 to 2.15 Å. The empty site of O is of kind 4 of 4, which has 2 Zr at 2.04 to 2.16 Å and 1 Hf at 2.13 Å in the perfect crystal.", "r²SCAN": 0.25, "HSE06": 0.28, "PBEsol": 0.25}, {"member": "La_Zr–v_O(+1)", "note": "The Hf is on or near a site of its own, 2.4 Å from the nearest part of the defect, and has 6 O at 2.02 to 2.15 Å. The empty site of O is of kind 4 of 4, which has 2 Zr at 2.04 to 2.16 Å and 1 Hf at 2.13 Å in the perfect crystal.", "r²SCAN": 0.18, "HSE06": 0.21, "PBEsol": 0.17}, {"member": "La_Zr–v_O(-1)", "note": "The Hf is on or near a site of its own, 2.2 Å from the nearest part of the defect, and has 6 O at 2.05 to 2.26 Å. The empty site of O is of kind 4 of 4, which has 2 Zr at 2.04 to 2.16 Å and 1 Hf at 2.13 Å in the perfect crystal.", "r²SCAN": -1.07, "HSE06": -1.12, "PBEsol": -0.88}, {"member": "La_Zr–v_O(-3)", "note": "The Hf is on or near a site of its own, 2.0 Å from the nearest part of the defect, and has 6 O at 2.05 to 2.51 Å. The empty site of O is of kind 4 of 4, which has 2 Zr at 2.04 to 2.16 Å and 1 Hf at 2.13 Å in the perfect crystal.", "r²SCAN": -1.69, "HSE06": -1.75, "PBEsol": -1.47}, {"member": "Y_Zr–v_O(+1)", "note": "The Hf is on or near a site of its own, 2.4 Å from the nearest part of the defect, and has 6 O at 2.02 to 2.16 Å. The empty site of O is of kind 4 of 4, which has 2 Zr at 2.04 to 2.16 Å and 1 Hf at 2.13 Å in the perfect crystal.", "r²SCAN": 0.22, "HSE06": 0.25, "PBEsol": 0.22}], "agreement": {"margin": 0.1, "all methods": {"on_each_member's_sign": {"agree": 5, "disagree": 0}, "on_each_pair's_order": {"agree": 7, "disagree": 0, "too_close_to_tell": 3}}, "HSE06 against r²SCAN": {"on_each_member's_sign": {"agree": 5, "disagree": 0}, "on_each_pair's_order": {"agree": 7, "disagree": 0, "too_close_to_tell": 3}, "mean_difference": -0.004, "mean_absolute_difference_as_percent_of_the_mean_size": 5.9, "mean_absolute_difference_in_changes_between_members_as_percent_of_their_mean_size": 5.0}, "PBEsol against r²SCAN": {"on_each_member's_sign": {"agree": 5, "disagree": 0}, "on_each_pair's_order": {"agree": 7, "disagree": 0, "too_close_to_tell": 3}, "mean_difference": 0.08, "mean_absolute_difference_as_percent_of_the_mean_size": 12.3, "mean_absolute_difference_in_changes_between_members_as_percent_of_their_mean_size": 12.6}}}, {"quantity": "the Zr 3d shift of the defect's own Zr, or else of the one whose bonds it changes most, or if our count of bonds finds none, of the one within 5.5 Å that has the largest initial-state shift, against its own site in the perfect crystal (or, if it's on none, the mean of the sites), in eV", "methods_and_checks": ["Each is a ΔSCF shift in VASP, with a whole core hole, on r²SCAN's structure in a cell of 144 sites, and is positive for a higher binding energy. A small v is a vacancy. This method missed its lab check: r²SCAN's shifts of hosts' atoms were a mean 56% off those measured for the same bonds at surfaces, at interfaces and in films, mostly too large at charged defects and too small at neutral ones, and its shifts of guests were 89% off. That of Si–H in silicon had the wrong sign, and no metal's line was checked."], "members": [{"member": "Al_Zr–v_O(-1)", "note": "The Zr is on or near a site of its own, 2.1 Å from the nearest part of the defect, and has 6 O at 2.06 to 2.27 Å. The empty site of O is of kind 1 of 4, which has 2 Hf at 2.12 to 2.24 Å and 2 Zr at 2.15 to 2.26 Å in the perfect crystal.", "r²SCAN": -1.56, "HSE06": -1.75, "PBEsol": -1.36}, {"member": "La_Zr–v_O(+1)", "note": "The Zr is on or near a site of its own, 2.4 Å from the nearest part of the defect, and has 7 O at 2.00 to 2.89 Å. The empty site of O is of kind 4 of 4, which has 2 Zr at 2.04 to 2.16 Å and 1 Hf at 2.13 Å in the perfect crystal.", "r²SCAN": 0.17, "HSE06": 0.19, "PBEsol": 0.16}, {"member": "La_Zr–v_O(-1)", "note": "The Zr is on or near a site of its own, 2.2 Å from the nearest part of the defect, and has 6 O at 2.03 to 2.27 Å. The empty site of O is of kind 4 of 4, which has 2 Zr at 2.04 to 2.16 Å and 1 Hf at 2.13 Å in the perfect crystal.", "r²SCAN": -1.32, "HSE06": -1.48, "PBEsol": -1.13}, {"member": "La_Zr–v_O(-3)", "note": "The Zr is on or near a site of its own, 2.1 Å from the nearest part of the defect, and has 6 O at 2.11 to 2.35 Å. The empty site of O is of kind 4 of 4, which has 2 Zr at 2.04 to 2.16 Å and 1 Hf at 2.13 Å in the perfect crystal.", "r²SCAN": -2.66, "HSE06": -2.98, "PBEsol": -2.31}], "agreement": {"margin": 0.1, "all methods": {"on_each_member's_sign": {"agree": 4, "disagree": 0}, "on_each_pair's_order": {"agree": 6, "disagree": 0}}, "HSE06 against r²SCAN": {"on_each_member's_sign": {"agree": 4, "disagree": 0}, "on_each_pair's_order": {"agree": 6, "disagree": 0}, "mean_difference": -0.162, "mean_absolute_difference_as_percent_of_the_mean_size": 12.1, "mean_absolute_difference_in_changes_between_members_as_percent_of_their_mean_size": 12.0}, "PBEsol against r²SCAN": {"on_each_member's_sign": {"agree": 4, "disagree": 0}, "on_each_pair's_order": {"agree": 6, "disagree": 0}, "mean_difference": 0.183, "mean_absolute_difference_as_percent_of_the_mean_size": 13.1, "mean_absolute_difference_in_changes_between_members_as_percent_of_their_mean_size": 12.5}}}]}